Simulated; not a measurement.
{"material": "amorphous Si₃₈Sr₃₄La₂₈ oxide", "family": "silicate, aluminate and oxynitride glasses", "design": {"Al": 0, "Mg": 0, "Sr": 34, "La": 28, "Y": 0, "Sc": 0, "Ta": 0, "Ti": 0, "nitrogen": 0}, "nominal_atomic_percent": {"Si": 15.08, "Sr": 13.49, "La": 11.11, "O": 60.32}, "method": "One small cell of this glass, which a learned potential quenched from the melt. r²SCAN in the DFT code relaxed the atoms without spin, in a cell whose volume the potential had set, and HSE06 was run on the result. A gap lies between a cell's highest filled and lowest empty levels at Γ, so tail and defect states count. The formation energy is from the elements' crystals and O₂ and N₂ molecules, with no correction. The quench is many orders of magnitude faster than any real melt's, and the glass has no hydrogen or pores, so a deposited film may be denser or lighter. This composition may crystallise or unmix when it is really melted.", "check_against_measurements": "None of these values has been checked against measurements.", "atoms_in_the_cell": {"La": 8, "O": 47, "Si": 12, "Sr": 11}, "shows_crystalline_order": false, "formation_energy_ev_per_atom": -3.294, "r2scan_gap_ev": 4.062, "hse06_gap_ev": 5.158, "relaxation": {"converged": true, "steps": 7, "energy_change_ev": -0.119, "largest_force_left_ev_per_angstrom": 0.053}, "structure_from_the_learned_potential": {"cubic_cell_side_angstrom": 10.659, "positions_angstrom": {"La": [[10.473, 9.563, 9.13], [8.745, 6.107, 8.538], [3.603, 2.042, 1.047], [8.282, 7.998, 4.957], [1.505, 8.644, 5.486], [4.544, 2.796, 5.084], [0.103, 7.139, 2.172], [10.095, 2.895, 9.542]], "O": [[1.701, 6.168, 6.366], [9.576, 2.898, 1.308], [10.44, 1.119, 8.253], [2.013, 2.598, 5.227], [3.521, 9.934, 0.811], [0.605, 5.056, 8.723], [8.22, 6.07, 6.227], [5.91, 9.7, 8.826], [0.972, 0.191, 4.64], [6.237, 5.631, 2.766], [8.771, 9.586, 0.317], [3.749, 3.521, 7.274], [4.213, 4.247, 9.88], [8.682, 3.766, 7.261], [8.27, 8.819, 7.705], [6.315, 4.278, 5.891], [6.065, 2.424, 0.486], [5.923, 8.543, 6.491], [1.448, 3.24, 0.648], [7.382, 0.689, 2.573], [5.893, 9.77, 4.233], [2.748, 6.768, 8.61], [6.598, 1.613, 4.916], [3.986, 5.209, 4.401], [0.487, 4.861, 2.482], [1.681, 9.611, 7.637], [8.018, 1.686, 9.535], [0.926, 0.048, 0.739], [8.802, 6.918, 0.34], [1.798, 8.825, 2.602], [1.499, 8.232, 0.123], [8.4, 10.373, 4.849], [6.51, 8.282, 1.021], [7.687, 4.284, 9.974], [0.662, 2.251, 3.06], [8.74, 4.007, 4.609], [3.142, 1.241, 3.272], [3.836, 8.373, 5.036], [3.538, 1.751, 9.277], [5.919, 2.751, 8.518], [4.705, 3.504, 2.638], [6.452, 7.049, 8.594], [10.472, 7.371, 4.422], [3.878, 6.029, 1.797], [4.236, 0.138, 6.191], [8.728, 8.325, 2.573], [0.054, 7.418, 8.025]], "Si": [[1.948, 9.502, 1.101], [4.307, 3.097, 8.733], [4.889, 9.487, 5.566], [1.31, 6.354, 7.933], [6.916, 2.854, 9.824], [6.683, 8.566, 8.008], [4.681, 5.136, 2.939], [0.364, 3.35, 1.871], [7.071, 0.317, 4.099], [1.752, 1.48, 4.064], [7.922, 4.452, 5.94], [8.135, 8.251, 1.033]], "Sr": [[6.615, 0.034, 0.238], [4.441, 8.328, 2.573], [3.532, 9.104, 9.056], [4.392, 5.984, 6.633], [2.103, 1.285, 7.275], [2.362, 5.506, 10.653], [0.456, 4.603, 4.998], [8.081, 1.3, 7.053], [9.815, 0.21, 2.464], [7.391, 3.328, 2.645], [6.023, 5.934, 0.218]]}}, "structure_relaxed_by_dft": {"cubic_cell_side_angstrom": 10.659, "positions_angstrom": {"La": [[10.481, 9.577, 9.143], [8.737, 6.16, 8.535], [3.568, 2.018, 1.047], [8.289, 7.985, 4.946], [1.524, 8.664, 5.51], [4.531, 2.798, 5.074], [0.078, 7.121, 2.178], [10.073, 2.945, 9.487]], "O": [[1.722, 6.175, 6.367], [9.579, 2.895, 1.284], [10.457, 1.144, 8.277], [2.013, 2.609, 5.207], [3.511, 9.841, 0.811], [0.635, 5.058, 8.729], [8.155, 6.093, 6.231], [5.934, 9.702, 8.831], [0.99, 0.203, 4.674], [6.24, 5.559, 2.706], [8.789, 9.574, 0.362], [3.711, 3.493, 7.292], [4.204, 4.218, 9.892], [8.743, 3.806, 7.262], [8.285, 8.698, 7.817], [6.351, 4.193, 5.928], [6.065, 2.435, 0.487], [6.02, 8.627, 6.46], [1.455, 3.216, 0.632], [7.424, 0.644, 2.537], [5.878, 9.808, 4.192], [2.751, 6.778, 8.627], [6.609, 1.664, 4.811], [4.077, 5.256, 4.425], [0.497, 4.835, 2.451], [1.701, 9.63, 7.639], [8.011, 1.705, 9.513], [0.974, 0.046, 0.709], [8.757, 6.927, 0.317], [1.748, 8.83, 2.614], [1.419, 8.199, 0.146], [8.366, 10.377, 4.874], [6.495, 8.292, 1.04], [7.662, 4.295, 9.953], [0.661, 2.225, 3.032], [8.754, 4.047, 4.611], [3.127, 1.215, 3.272], [3.851, 8.437, 5.093], [3.547, 1.721, 9.292], [5.913, 2.753, 8.509], [4.606, 3.508, 2.636], [6.348, 7.042, 8.566], [10.466, 7.369, 4.445], [3.869, 6.055, 1.813], [4.337, 0.207, 6.219], [8.706, 8.266, 2.584], [0.077, 7.425, 8.006]], "Si": [[1.929, 9.458, 1.098], [4.298, 3.072, 8.737], [4.933, 9.545, 5.571], [1.328, 6.352, 7.929], [6.902, 2.862, 9.822], [6.672, 8.55, 8.019], [4.678, 5.135, 2.929], [0.367, 3.328, 1.847], [7.08, 0.324, 4.067], [1.749, 1.486, 4.062], [7.941, 4.466, 5.947], [8.112, 8.245, 1.041]], "Sr": [[6.639, 0.044, 0.225], [4.443, 8.339, 2.611], [3.557, 9.108, 9.047], [4.434, 5.938, 6.697], [2.09, 1.296, 7.271], [2.353, 5.485, 10.659], [0.48, 4.61, 5.001], [7.938, 1.384, 7.023], [9.85, 0.184, 2.457], [7.403, 3.317, 2.656], [6.005, 5.921, 0.21]]}}, "run_times": ["a learned potential's quench at 7 K/ps in LAMMPS, 4 melts to a run, 4 runs (396 to 398 atoms): 2,608 to 3,420 s each on 4 vCPUs (AMD EPYC).", "a learned potential's quench of 6 small cells in LAMMPS (78 atoms): 212 s on 4 vCPUs (AMD EPYC).", "r²SCAN relaxation, 6 runs (78 to 83 atoms): 20 to 152 s each on 16 vCPUs (AMD EPYC, Intel Xeon).", "r²SCAN single point, 6 runs (78 to 83 atoms): 9 to 15 s each on 16 vCPUs (AMD EPYC, Intel Xeon).", "HSE06 single point, 6 runs (78 to 83 atoms): 18 to 40 s each on 16 vCPUs (AMD EPYC, Intel Xeon)."]}